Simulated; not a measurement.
{"material": "F-43m CdTe(110) on Ia-3 La₂O₃(110)", "family": "junctions of semiconductors and insulators", "design": {"substrate": "La2O3 Ia-3", "film": "CdTe", "fit": 1}, "method": "One abrupt interface between two stoichiometric slabs in vacuum, at 0 K, with the film strained to the substrate. Indices are on the axes of each space group's standard setting. Each crystal was relaxed beforehand in r²SCAN+rVV10 in VASP. The learned potential PET-MAD ranked its faces and endings, and with D3 chose the arrangement, and but for magnetic metals and some other magnets set the film's thinning and inner displacements and each slab's far face, which DFT holds as they are. r²SCAN+rVV10 in our DFT code (PAW, 480 eV, dipole correction) relaxed up to 6 Å on each side of the interface, and the same atoms of each slab alone, for up to three pairs of endings. The values are those of the pair with the highest work of separation less the cost of its two cuts, which is the potential's less what the bare slabs gain in DFT. Band edges are those of the unstrained bulk crystals in HSE06, plus any spin–orbit shift from r²SCAN in VASP, lined up by the atoms' potentials in each slab's middle, and followed to the interface along any field there.", "check_against_measurements": {"summary": "The valence offsets were compared with published measurements on 103 pairs, whatever face was measured, and the conduction offsets on 40, many of them derived from measured gaps. They were 0.91 and 0.93 eV off (root mean square). Half of the valence offsets were within 0.38 eV, but 19 missed by over 1 eV, and the worst by 3.9 eV. Sorted afterwards, those with a face that is said to be made neutral by a partly filled plane, or with a warning of a field, did no better than predicting no change, and those with a gap of over 6 eV were about 1.2 eV off. The work and the dipole are unchecked. About a fifth of the library was added after this comparison: most of its magnets, ordered alloys and semimetals, every crystal of over 24 atoms, and those with Pr, Nd or a noble gas.", "properties": {"valence offset": {"bar": "missed, with a mean error in a change of 0.92 eV, against a bar of 0.35 and 1.76 for predicting no change", "least_change_taken_as_resolved": "0.95 eV"}, "conduction offset": {"bar": "missed, with a mean error in a change of 0.70 eV, against a bar of 0.35 and 1.42 for predicting no change", "least_change_taken_as_resolved": "0.95 eV"}}}, "known_limit": "Our DFT code often warns that a k-mesh, which is shifted off Γ, lacks the crystal's symmetry. For 107 bulk crystals with that warning, the HSE06 gaps were within 0.1 eV of VASP's. Its effect on the slabs is untested.", "warnings": ["Only those faces of La₂O₃ that have small cells were tried, so it may have one of lower energy.", "Nothing tests how far the two crystals would react in time, or whether this interface could be grown. Other faces, endings or oxygen contents can give very different values."], "substrate": {"formula": "La2O3", "space_group": "Ia-3", "lattice_lengths_A": [11.335, 11.335, 11.335], "face": "(110)", "cells_in_the_ending": 1, "outer_planes_before_relaxing": "La₃O₄, LaO₂ at 0.4 Å, LaO₃ at 2.0 Å, La₃O₃ at 2.4 Å", "on_the_relaxed_bare_face": "each element's outermost atom lies at a depth of 0.0 Å for La and 0.0 Å for O", "hse06_gap_eV": 4.91, "r2scan_rvv10_gap_without_spin_orbit_coupling_eV": 3.78, "spin_orbit_coupling_included": true, "bare_ionisation_energy_eV": 5.04, "bare_electron_affinity_eV": 0.13}, "film": {"formula": "CdTe", "space_group": "F-43m", "lattice_lengths_A": [6.527, 6.527, 6.527], "face": "(110)", "cells_in_the_ending": 1, "outer_planes_before_relaxing": "CdTe, CdTe at 2.3 Å", "on_the_relaxed_bare_face": "each element's outermost atom lies at a depth of 0.0 Å for Te and 0.8 Å for Cd", "note": "The lattice lengths are the unstrained crystal's, and the bare levels the strained film's.", "hse06_gap_eV": 1.29, "r2scan_rvv10_gap_without_spin_orbit_coupling_eV": 1.17, "spin_orbit_coupling_included": true, "bare_ionisation_energy_eV": 5.44, "bare_electron_affinity_eV": 4.15}, "fit": "6 cells of CdTe(110) on 2 of La₂O₃(110), with [1-1-1] along [001], in 181.7 Å² and 320 atoms; the film is strained by +0.3% and +0.3% in the plane and −0.1% along its normal", "values": {"valence_offset_eV": 0.89, "conduction_offset_eV": -2.73, "work_of_separation_J_per_m2": 0.42, "shortest_distance_across_A": 2.13, "interface_dipole_eV": 1.29, "alignment": "straddling (type I), with the lower conduction edge in CdTe and the higher valence edge in CdTe"}, "standard_errors": {"valence_offset_eV": 0.02, "conduction_offset_eV": 0.02, "interface_dipole_eV": 0.09, "shortest_distance_across_A": 0.01}, "definitions": {"valence_offset_eV": "The film's valence edge less the substrate's.", "conduction_offset_eV": "The film's conduction edge less the substrate's.", "work_of_separation_J_per_m2": "The energy to part the interface into two relaxed slabs, with the film still strained.", "shortest_distance_across_A": "The shortest distance between an atom of the substrate and one of the film.", "interface_dipole_eV": "How far joining raises the film's levels against the substrate's, from where a common vacuum level puts them.", "standard_errors": "Rough allowances for tied endings, a field in a slab, charge in r²SCAN's bands or a semimetal's gap on the k-mesh. They aren't statistical, and leave out the method's own error."}, "search": ["the learned potential PET-MAD, with D3's dispersion, relaxed 64 placings of 2 pairs of endings, and has a work of separation of 0.52 J/m² for this one", "La₂O₃ ends, before relaxing and in one cell of its face, in La₃O₄, LaO₂ at 0.4 Å, LaO₃ at 2.0 Å, La₃O₃ at 2.4 Å", "CdTe ends, before relaxing and in one cell of its face, in CdTe, CdTe at 2.3 Å"], "other_endings": ["in the same DFT with La₂O₃ ending in LaO₃, La₃O₃ at 0.4 Å, La₃O₄ at 2.2 Å, LaO₂ at 2.5 Å, which ranks 0.00 J/m² behind: valence offset +0.84 eV, conduction offset −2.78 eV, dipole +1.12 eV and work of separation 0.42 J/m², with a bare ionisation energy of 5.17 eV for La₂O₃ and Cd–O nearest across (its joined cell's furthest atom, of Cd, moved 0.98 Å)", "another pair of endings ties with the first, in this ranking or in the potential's alone, so its values could have come first"], "bonding": "shortest distance across 2.13 Å (Cd–O, the film's atom first); contacts within 1.17 times their covalent radii and 0.7 Å of both atoms' shortest: Cd–O 1.1 per nm² at 2.13–2.19 Å, Te–La 5.0 per nm² at 3.37–4.03 Å, Cd–La 1.7 per nm² at 3.74–4.01 Å", "structure": {"cell_A": [[6.544, 9.255, 0.0], [-13.088, 9.255, 0.0], [0.0, 0.0, 56.0]], "symbols": "O La O O La La O O La O La O O O La La O O O La O La O O La La O O La O La O O O La La O O O La O La O O La La O O La O La O O O La La O O O La O La O O La La O O La O La O O O La La O O O La O La O O La La O O La O La O O O La La O O O La O La O O La La O O La O La O O O La La O O O La O La O O La La O O La O La O O O La La O O O La O La O O La La O O La O La O O O La La O O O La O La O O La La O O La O La O O O La La O O O La O La O O La La O O La O La O O O La La O O O La Cd Te Cd Te Cd Te Cd Te Cd Te Cd Te Cd Te Cd Te Cd Te Cd Te Cd Te Cd Te Cd Te Cd Te Cd Te Cd Te Cd Te Cd Te Cd Te Cd Te Cd Te Cd Te Cd Te Cd Te Cd Te Cd Te Cd Te Cd Te Cd Te Cd Te Cd Te Cd Te Cd Te Cd Te Cd Te Cd Te Cd Te Cd Te Cd Te Cd Te Cd Te Cd Te Cd Te Cd Te Cd Te Cd Te Cd Te Cd Te Cd Te Cd Te Cd Te Cd Te Cd Te Cd Te Cd Te Cd Te Cd Te Cd Te Cd Te Cd Te", "substrate_atoms": 200, "positions_from_the_learned_potential_A": [[0.89, 4.56, 7.07], [-8.38, 9.53, 7.12], [-8.99, 11.76, 7.13], [-5.97, 15.66, 7.27], [1.66, 2.4, 7.35], [-8.14, 16.24, 7.33], [2.65, 7.5, 7.35], [-3.93, 11.38, 7.6], [-1.37, 4.48, 7.51], [-10.52, 9.3, 7.68], [1.82, 5.77, 8.84], [5.63, 8.33, 9.01], [-7.46, 10.19, 9.1], [-8.76, 14.92, 9.05], [-8.34, 12.53, 9.23], [-1.8, 7.83, 9.13], [-5.96, 12.87, 9.32], [2.26, 3.37, 9.37], [-0.55, 5.78, 9.33], [-5.06, 10.57, 9.44], [-0.79, 9.17, 10.92], [4.72, 7.08, 11.02], [2.24, 6.9, 10.99], [-0.53, 2.46, 11.15], [-1.62, 4.64, 11.23], [-8.19, 9.26, 11.23], [-5.99, 16.07, 11.28], [-8.78, 11.61, 11.44], [-11.26, 11.44, 11.44], [-5.75, 9.31, 11.52], [-1.45, 7.97, 12.98], [-5.99, 12.71, 13.05], [-8.77, 15.2, 13.06], [-0.55, 5.64, 13.14], [1.82, 6.05, 13.21], [-4.72, 10.68, 13.21], [2.23, 3.67, 13.27], [0.9, 8.36, 13.35], [-12.19, 10.16, 13.36], [-8.37, 12.86, 13.44], [4.17, 9.25, 14.91], [-5.09, 14.01, 14.98], [-2.49, 7.17, 15.0], [-9.03, 11.27, 15.12], [4.91, 6.94, 15.21], [1.64, 2.31, 15.21], [-0.78, 2.61, 15.3], [2.49, 6.72, 15.42], [1.82, 9.12, 15.44], [-7.44, 13.89, 15.51], [-4.72, 10.28, 16.99], [2.38, 3.73, 17.06], [-0.9, 5.52, 17.07], [-12.05, 10.21, 17.15], [-1.82, 7.83, 17.21], [-8.37, 12.46, 17.21], [0.55, 8.24, 17.28], [5.5, 7.94, 17.36], [-7.1, 10.42, 17.37], [1.45, 5.92, 17.44], [-7.33, 13.81, 18.92], [1.45, 2.45, 18.99], [-4.31, 11.53, 19.01], [2.72, 7.07, 19.13], [-8.18, 9.25, 19.22], [-1.64, 4.63, 19.22], [-9.26, 11.44, 19.31], [-2.23, 6.98, 19.43], [-7.99, 16.06, 19.45], [0.78, 4.7, 19.52], [-7.98, 12.6, 21.0], [0.54, 8.05, 21.0], [-12.07, 10.59, 21.08], [-7.07, 10.26, 21.11], [-4.72, 10.67, 21.21], [1.83, 6.0, 21.21], [5.5, 8.35, 21.22], [-5.6, 13.01, 21.34], [-8.91, 14.78, 21.33], [-1.82, 8.21, 21.4], [0.89, 4.6, 22.92], [-8.38, 9.34, 22.97], [-9.1, 11.73, 22.89], [-5.75, 15.94, 23.11], [1.6, 2.3, 23.3], [4.89, 6.97, 23.26], [2.47, 7.19, 23.26], [-4.02, 11.35, 23.4], [-1.46, 4.55, 23.61], [-10.74, 9.22, 23.59], [1.87, 5.6, 24.94], [5.8, 8.5, 24.86], [-7.26, 10.17, 24.77], [-8.82, 14.71, 24.83], [-8.37, 12.49, 25.04], [-1.84, 7.87, 25.08], [-6.05, 12.8, 24.87], [2.29, 3.36, 25.22], [-0.43, 6.06, 25.08], [-5.18, 10.61, 25.26], [-2.38, 13.82, 7.07], [1.44, 9.53, 7.12], [0.83, 11.76, 7.13], [-2.7, 6.4, 7.27], [-1.61, 11.65, 7.35], [-4.87, 6.99, 7.33], [-7.16, 7.5, 7.35], [-0.66, 2.12, 7.6], [-4.64, 13.73, 7.51], [-0.7, 9.3, 7.68], [-8.0, 5.77, 8.84], [-4.19, 8.33, 9.01], [2.36, 10.19, 9.1], [-5.49, 5.66, 9.05], [1.48, 12.53, 9.23], [-5.07, 17.08, 9.13], [-2.69, 3.61, 9.32], [-1.01, 12.62, 9.37], [-3.82, 15.03, 9.33], [-1.79, 1.32, 9.44], [-10.6, 9.17, 10.92], [-5.09, 7.08, 11.02], [-7.58, 6.9, 10.99], [-3.8, 11.71, 11.15], [-4.89, 13.89, 11.23], [1.63, 9.26, 11.23], [-2.72, 6.81, 11.28], [1.04, 11.61, 11.44], [-1.45, 11.44, 11.44], [4.07, 9.31, 11.52], [-11.27, 7.97, 12.98], [-2.72, 3.46, 13.05], [-5.5, 5.95, 13.06], [-3.82, 14.9, 13.14], [-7.99, 6.05, 13.21], [-1.45, 1.42, 13.21], [-1.04, 12.93, 13.27], [-8.92, 8.36, 13.35], [-2.38, 10.16, 13.36], [-5.09, 3.6, 13.44], [-5.65, 9.25, 14.91], [-1.82, 4.76, 14.98], [-5.76, 16.42, 15.0], [0.78, 11.27, 15.12], [-4.91, 6.94, 15.21], [-1.64, 11.57, 15.21], [-4.06, 11.86, 15.3], [-7.33, 6.72, 15.42], [-7.99, 9.12, 15.44], [-4.17, 4.64, 15.51], [-1.45, 1.02, 16.99], [-0.9, 12.98, 17.06], [-4.17, 14.77, 17.07], [-2.23, 10.21, 17.15], [-5.09, 17.09, 17.21], [1.45, 12.46, 17.21], [-9.27, 8.24, 17.28], [-4.31, 7.94, 17.36], [2.72, 10.42, 17.37], [-8.37, 5.92, 17.44], [-4.06, 4.56, 18.92], [-1.82, 11.7, 18.99], [-1.04, 2.27, 19.01], [-7.1, 7.07, 19.13], [1.64, 9.25, 19.22], [-4.91, 13.88, 19.22], [0.55, 11.44, 19.31], [-5.5, 16.24, 19.43], [-4.72, 6.81, 19.45], [-2.49, 13.95, 19.52], [-4.73, 3.37, 21.02], [-9.29, 8.06, 21.02], [-2.21, 10.55, 21.07], [2.74, 10.28, 21.09], [-1.46, 1.46, 21.26], [-7.97, 6.02, 21.21], [-4.29, 8.32, 21.23], [-2.36, 3.78, 21.41], [-5.66, 5.56, 21.28], [-11.67, 8.25, 21.41], [-2.17, 13.78, 22.97], [1.5, 9.33, 22.93], [0.76, 11.69, 22.93], [-2.5, 6.67, 23.13], [-1.61, 11.49, 23.26], [-4.93, 7.02, 23.24], [-7.35, 7.19, 23.3], [-0.85, 2.15, 23.53], [-4.67, 13.81, 23.44], [-0.85, 9.2, 23.53], [-1.33, 14.8, 24.92], [-4.06, 8.56, 24.89], [2.7, 10.29, 24.66], [-5.49, 5.16, 24.42], [1.5, 12.35, 25.1], [-5.08, 17.05, 25.11], [-2.66, 3.55, 25.65], [-0.91, 12.3, 25.48], [-3.56, 15.38, 25.04], [4.76, 10.47, 25.42], [-4.35, 14.83, 48.13], [-6.97, 15.29, 48.93], [-5.27, 10.47, 46.52], [-3.63, 12.79, 46.4], [-4.21, 14.38, 44.14], [-6.94, 15.15, 44.14], [-7.49, 16.69, 41.83], [-3.67, 12.83, 41.83], [-4.21, 14.38, 39.52], [-6.94, 15.15, 39.52], [-5.3, 10.52, 37.22], [-3.67, 12.83, 37.22], [-4.21, 14.38, 34.91], [-6.94, 15.15, 34.91], [-5.3, 10.52, 32.61], [-3.67, 12.83, 32.61], [-4.13, 14.31, 30.26], [-6.86, 15.17, 30.31], [-5.27, 11.04, 28.98], [-3.85, 13.03, 27.75], [2.19, 10.2, 48.13], [-0.43, 10.66, 48.93], [1.28, 5.84, 46.52], [2.91, 8.16, 46.4], [2.33, 9.75, 44.14], [-0.4, 10.52, 44.14], [-0.94, 12.06, 41.83], [2.88, 8.21, 41.83], [2.33, 9.75, 39.52], [-0.4, 10.52, 39.52], [1.24, 5.89, 37.22], [2.88, 8.21, 37.22], [2.33, 9.75, 34.91], [-0.4, 10.52, 34.91], [1.24, 5.89, 32.61], [2.88, 8.21, 32.61], [2.26, 9.83, 30.31], [-0.43, 10.74, 30.08], [1.07, 6.4, 28.76], [2.76, 8.39, 27.78], [-6.53, 7.12, 48.13], [-9.15, 7.58, 48.93], [-0.9, 12.01, 46.52], [-5.81, 5.08, 46.4], [-6.39, 6.66, 44.14], [-9.12, 7.44, 44.14], [-9.67, 8.98, 41.83], [-5.85, 5.12, 41.83], [-6.39, 6.66, 39.52], [-9.12, 7.44, 39.52], [-0.94, 12.06, 37.22], [-5.85, 5.12, 37.22], [-6.39, 6.66, 34.91], [-9.12, 7.44, 34.91], [-0.94, 12.06, 32.61], [-5.85, 5.12, 32.61], [-6.3, 6.44, 30.21], [-9.03, 7.33, 30.36], [-1.09, 12.35, 27.72], [-5.73, 5.26, 27.8], [0.01, 2.49, 48.13], [-2.61, 2.95, 48.93], [-7.45, 16.64, 46.52], [-12.36, 9.7, 46.4], [0.15, 2.04, 44.14], [-2.58, 2.81, 44.14], [-3.12, 4.35, 41.83], [-12.39, 9.75, 41.83], [0.15, 2.04, 39.52], [-2.58, 2.81, 39.52], [-7.49, 16.69, 37.22], [-12.39, 9.75, 37.22], [0.15, 2.04, 34.91], [-2.58, 2.81, 34.91], [-7.49, 16.69, 32.61], [-12.39, 9.75, 32.61], [-0.01, 2.07, 30.39], [-2.65, 2.91, 30.1], [5.35, 7.88, 28.59], [-12.4, 9.9, 27.94], [-2.17, 8.66, 48.13], [-4.79, 9.12, 48.93], [-3.08, 4.3, 46.52], [-1.45, 6.62, 46.4], [-2.03, 8.21, 44.14], [-4.76, 8.98, 44.14], [-5.3, 10.52, 41.83], [-1.49, 6.66, 41.83], [-2.03, 8.21, 39.52], [-4.76, 8.98, 39.52], [-3.12, 4.35, 37.22], [-1.49, 6.66, 37.22], [-2.03, 8.21, 34.91], [-4.76, 8.98, 34.91], [-3.12, 4.35, 32.61], [-1.49, 6.66, 32.61], [-1.96, 8.42, 30.49], [-4.74, 8.83, 30.44], [-2.88, 4.43, 27.63], [-1.57, 6.84, 28.21], [-8.72, 13.29, 48.13], [1.76, 4.49, 48.93], [-9.63, 8.93, 46.52], [-8.0, 11.25, 46.4], [-8.58, 12.83, 44.14], [1.79, 4.35, 44.14], [1.24, 5.89, 41.83], [-8.03, 11.29, 41.83], [-8.58, 12.83, 39.52], [1.79, 4.35, 39.52], [-9.67, 8.98, 37.22], [-8.03, 11.29, 37.22], [-8.58, 12.83, 34.91], [1.79, 4.35, 34.91], [-9.67, 8.98, 32.61], [-8.03, 11.29, 32.61], [-8.55, 12.94, 30.42], [1.79, 4.29, 30.33], [-9.8, 9.43, 28.79], [-7.94, 11.35, 28.16]], "relaxed_positions_A": [[0.89, 4.56, 7.07], [-8.38, 9.53, 7.12], [-8.99, 11.76, 7.13], [-5.97, 15.66, 7.27], [1.66, 2.4, 7.35], [-8.14, 16.24, 7.33], [2.65, 7.5, 7.35], [-3.93, 11.38, 7.6], [-1.37, 4.48, 7.51], [-10.52, 9.3, 7.68], [1.82, 5.77, 8.84], [5.63, 8.33, 9.01], [-7.46, 10.19, 9.1], [-8.76, 14.92, 9.05], [-8.34, 12.53, 9.23], [-1.8, 7.83, 9.13], [-5.96, 12.87, 9.32], [2.26, 3.37, 9.37], [-0.55, 5.78, 9.33], [-5.06, 10.57, 9.44], [-0.79, 9.17, 10.92], [4.72, 7.08, 11.02], [2.24, 6.9, 10.99], [-0.53, 2.46, 11.15], [-1.62, 4.64, 11.23], [-8.19, 9.26, 11.23], [-5.99, 16.07, 11.28], [-8.78, 11.61, 11.44], [-11.26, 11.44, 11.44], [-5.75, 9.31, 11.52], [-1.45, 7.97, 12.98], [-5.99, 12.71, 13.05], [-8.77, 15.2, 13.06], [-0.55, 5.64, 13.14], [1.82, 6.05, 13.21], [-4.72, 10.68, 13.21], [2.23, 3.67, 13.27], [0.9, 8.36, 13.35], [-12.19, 10.16, 13.36], [-8.37, 12.86, 13.44], [4.17, 9.25, 14.91], [-5.09, 14.01, 14.98], [-2.49, 7.17, 15.0], [-9.03, 11.27, 15.12], [4.91, 6.94, 15.21], [1.64, 2.31, 15.21], [-0.78, 2.61, 15.3], [2.49, 6.72, 15.42], [1.82, 9.12, 15.44], [-7.44, 13.89, 15.51], [-4.72, 10.28, 16.99], [2.38, 3.73, 17.06], [-0.9, 5.52, 17.07], [-12.05, 10.21, 17.15], [-1.82, 7.83, 17.21], [-8.37, 12.46, 17.21], [0.55, 8.24, 17.28], [5.5, 7.94, 17.36], [-7.1, 10.42, 17.37], [1.45, 5.92, 17.44], [-7.33, 13.81, 18.92], [1.45, 2.45, 18.99], [-4.31, 11.53, 19.01], [2.72, 7.07, 19.13], [-8.18, 9.25, 19.22], [-1.64, 4.63, 19.22], [-9.26, 11.44, 19.31], [-2.23, 6.98, 19.43], [-7.99, 16.06, 19.45], [0.78, 4.7, 19.52], [-7.98, 12.61, 21.0], [0.54, 8.06, 21.04], [-12.08, 10.58, 21.1], [-7.07, 10.26, 21.14], [-4.72, 10.69, 21.22], [1.84, 6.02, 21.21], [5.5, 8.34, 21.28], [-5.6, 13.03, 21.38], [-8.91, 14.79, 21.37], [-1.82, 8.21, 21.41], [0.86, 4.61, 22.96], [-8.38, 9.36, 22.98], [-9.09, 11.74, 22.93], [-5.75, 15.96, 23.19], [1.62, 2.31, 23.28], [4.88, 6.97, 23.3], [2.47, 7.2, 23.29], [-4.03, 11.37, 23.46], [-1.46, 4.53, 23.63], [-10.74, 9.25, 23.6], [1.85, 5.58, 24.95], [5.75, 8.42, 25.09], [-7.28, 10.17, 24.85], [-8.86, 14.69, 24.86], [-8.39, 12.48, 25.07], [-1.85, 7.86, 25.09], [-6.06, 12.78, 24.97], [2.28, 3.34, 25.25], [-0.48, 6.02, 25.17], [-5.19, 10.6, 25.31], [-2.38, 13.82, 7.07], [1.44, 9.53, 7.12], [0.83, 11.76, 7.13], [-2.7, 6.4, 7.27], [-1.61, 11.65, 7.35], [-4.87, 6.99, 7.33], [-7.16, 7.5, 7.35], [-0.66, 2.12, 7.6], [-4.64, 13.73, 7.51], [-0.7, 9.3, 7.68], [-8.0, 5.77, 8.84], [-4.19, 8.33, 9.01], [2.36, 10.19, 9.1], [-5.49, 5.66, 9.05], [1.48, 12.53, 9.23], [-5.07, 17.08, 9.13], [-2.69, 3.61, 9.32], [-1.01, 12.62, 9.37], [-3.82, 15.03, 9.33], [-1.79, 1.32, 9.44], [-10.6, 9.17, 10.92], [-5.09, 7.08, 11.02], [-7.58, 6.9, 10.99], [-3.8, 11.71, 11.15], [-4.89, 13.89, 11.23], [1.63, 9.26, 11.23], [-2.72, 6.81, 11.28], [1.04, 11.61, 11.44], [-1.45, 11.44, 11.44], [4.07, 9.31, 11.52], [-11.27, 7.97, 12.98], [-2.72, 3.46, 13.05], [-5.5, 5.95, 13.06], [-3.82, 14.9, 13.14], [-7.99, 6.05, 13.21], [-1.45, 1.42, 13.21], [-1.04, 12.93, 13.27], [-8.92, 8.36, 13.35], [-2.38, 10.16, 13.36], [-5.09, 3.6, 13.44], [-5.65, 9.25, 14.91], [-1.82, 4.76, 14.98], [-5.76, 16.42, 15.0], [0.78, 11.27, 15.12], [-4.91, 6.94, 15.21], [-1.64, 11.57, 15.21], [-4.06, 11.86, 15.3], [-7.33, 6.72, 15.42], [-7.99, 9.12, 15.44], [-4.17, 4.64, 15.51], [-1.45, 1.02, 16.99], [-0.9, 12.98, 17.06], [-4.17, 14.77, 17.07], [-2.23, 10.21, 17.15], [-5.09, 17.09, 17.21], [1.45, 12.46, 17.21], [-9.27, 8.24, 17.28], [-4.31, 7.94, 17.36], [2.72, 10.42, 17.37], [-8.37, 5.92, 17.44], [-4.06, 4.56, 18.92], [-1.82, 11.7, 18.99], [-1.04, 2.27, 19.01], [-7.1, 7.07, 19.13], [1.64, 9.25, 19.22], [-4.91, 13.88, 19.22], [0.55, 11.44, 19.31], [-5.5, 16.24, 19.43], [-4.72, 6.81, 19.45], [-2.49, 13.95, 19.52], [-4.73, 3.37, 21.01], [-9.29, 8.06, 21.05], [-2.21, 10.56, 21.11], [2.74, 10.28, 21.11], [-1.46, 1.46, 21.25], [-7.98, 6.03, 21.21], [-4.28, 8.32, 21.25], [-2.36, 3.78, 21.44], [-5.66, 5.56, 21.31], [-11.67, 8.25, 21.42], [-2.2, 13.8, 23.03], [1.5, 9.33, 22.94], [0.75, 11.71, 22.98], [-2.5, 6.67, 23.18], [-1.63, 11.49, 23.27], [-4.93, 7.01, 23.24], [-7.34, 7.2, 23.33], [-0.85, 2.12, 23.58], [-4.68, 13.8, 23.5], [-0.85, 9.21, 23.56], [-1.34, 14.83, 24.92], [-4.06, 8.55, 24.92], [2.7, 10.28, 24.72], [-5.5, 5.18, 24.5], [1.49, 12.34, 25.11], [-5.07, 17.07, 25.11], [-2.68, 3.53, 25.75], [-0.91, 12.29, 25.56], [-3.58, 15.36, 25.16], [4.76, 10.47, 25.45], [-4.32, 14.84, 48.2], [-6.94, 15.3, 49.0], [-5.23, 10.48, 46.59], [-3.6, 12.8, 46.46], [-4.18, 14.39, 44.2], [-6.91, 15.16, 44.2], [-7.45, 16.7, 41.9], [-3.64, 12.84, 41.9], [-4.18, 14.39, 39.59], [-6.91, 15.16, 39.59], [-5.27, 10.53, 37.29], [-3.64, 12.84, 37.29], [-4.18, 14.39, 34.98], [-6.91, 15.16, 34.98], [-5.27, 10.53, 32.67], [-3.64, 12.84, 32.67], [-4.18, 14.28, 30.29], [-6.89, 15.21, 30.33], [-5.24, 11.0, 29.03], [-3.84, 13.01, 27.82], [2.22, 10.21, 48.2], [-0.39, 10.67, 49.0], [1.31, 5.85, 46.59], [2.94, 8.17, 46.46], [2.36, 9.76, 44.2], [-0.36, 10.53, 44.2], [-0.91, 12.07, 41.9], [2.91, 8.22, 41.9], [2.36, 9.76, 39.59], [-0.36, 10.53, 39.59], [1.27, 5.9, 37.29], [2.91, 8.22, 37.29], [2.36, 9.76, 34.98], [-0.36, 10.53, 34.98], [1.27, 5.9, 32.67], [2.91, 8.22, 32.67], [2.32, 9.82, 30.32], [-0.38, 10.77, 30.17], [1.12, 6.36, 28.81], [2.79, 8.36, 27.87], [-6.5, 7.13, 48.2], [-9.12, 7.59, 49.0], [-0.87, 12.02, 46.59], [-5.78, 5.09, 46.46], [-6.36, 6.67, 44.2], [-9.09, 7.45, 44.2], [-9.63, 8.99, 41.9], [-5.82, 5.13, 41.9], [-6.36, 6.67, 39.59], [-9.09, 7.45, 39.59], [-0.91, 12.07, 37.29], [-5.82, 5.13, 37.29], [-6.36, 6.67, 34.98], [-9.09, 7.45, 34.98], [-0.91, 12.07, 32.67], [-5.82, 5.13, 32.67], [-6.3, 6.46, 30.27], [-9.04, 7.3, 30.47], [-1.07, 12.41, 27.74], [-5.74, 5.34, 27.86], [0.04, 2.5, 48.2], [-2.58, 2.96, 49.0], [-7.41, 16.65, 46.59], [-12.33, 9.71, 46.46], [0.18, 2.05, 44.2], [-2.54, 2.82, 44.2], [-3.09, 4.36, 41.9], [-12.36, 9.76, 41.9], [0.18, 2.05, 39.59], [-2.54, 2.82, 39.59], [-7.45, 16.7, 37.29], [-12.36, 9.76, 37.29], [0.18, 2.05, 34.98], [-2.54, 2.82, 34.98], [-7.45, 16.7, 32.67], [-12.36, 9.76, 32.67], [0.0, 2.04, 30.4], [-2.63, 2.92, 30.19], [5.44, 7.84, 28.39], [-12.34, 9.92, 27.99], [-2.14, 8.67, 48.2], [-4.76, 9.13, 49.0], [-3.05, 4.31, 46.59], [-1.42, 6.63, 46.46], [-2.0, 8.22, 44.2], [-4.73, 8.99, 44.2], [-5.27, 10.53, 41.9], [-1.45, 6.67, 41.9], [-2.0, 8.22, 39.59], [-4.73, 8.99, 39.59], [-3.09, 4.36, 37.29], [-1.45, 6.67, 37.29], [-2.0, 8.22, 34.98], [-4.73, 8.99, 34.98], [-3.09, 4.36, 32.67], [-1.45, 6.67, 32.67], [-1.89, 8.44, 30.52], [-4.69, 8.83, 30.55], [-2.91, 4.5, 27.63], [-1.5, 6.85, 28.28], [-8.68, 13.3, 48.2], [1.79, 4.5, 49.0], [-9.6, 8.94, 46.59], [-7.96, 11.26, 46.46], [-8.54, 12.84, 44.2], [1.82, 4.36, 44.2], [1.27, 5.9, 41.9], [-8.0, 11.3, 41.9], [-8.54, 12.84, 39.59], [1.82, 4.36, 39.59], [-9.63, 8.99, 37.29], [-8.0, 11.3, 37.29], [-8.54, 12.84, 34.98], [1.82, 4.36, 34.98], [-9.63, 8.99, 32.67], [-8.0, 11.3, 32.67], [-8.51, 12.92, 30.4], [1.83, 4.26, 30.44], [-9.75, 9.36, 28.83], [-7.9, 11.29, 28.21]], "largest_force_eV_per_A": 0.056}, "run_times": ["structure search with the learned potential PET-MAD and D3 (320 atoms): 773 s on 16 vCPUs (AMD EPYC).", "r²SCAN+rVV10 potentials and edges of a bulk crystal in our DFT code, 2 runs (2 to 40 atoms): 4 to 14 s each on 16 vCPUs (AMD EPYC).", "HSE06 band edges of a bulk crystal in our DFT code (40 atoms): 18 s on 60 vCPUs (AMD EPYC).", "HSE06 band edges of a bulk crystal in our DFT code (2 atoms): 9 s on 16 vCPUs (AMD EPYC).", "r²SCAN+rVV10 relaxation of a slab in our DFT code, 4 runs (320 atoms): 2,020 to 4,616 s each on 60 vCPUs (Intel Xeon).", "r²SCAN+rVV10 single point of a slab in our DFT code, 2 runs (320 atoms): 705 to 1,120 s each on 60 vCPUs (AMD EPYC, Intel Xeon).", "r²SCAN+rVV10 relaxation of a slab in our DFT code, 3 runs (120 to 200 atoms): 71 to 309 s each on 16 vCPUs (AMD EPYC).", "r²SCAN+rVV10 single point of a slab in our DFT code, 3 runs (120 to 200 atoms): 66 to 302 s each on 16 vCPUs (AMD EPYC, Intel Xeon)."]}